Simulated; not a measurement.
{"series": "Wet etching by OH⁻, with 3 further water molecules: MCl₂(H₂O)–OM(OH)₂(H₂O)", "what_changes": "the element M", "about": "These values are gathered from the members' own records, and the series may have further members that aren't given here. A pair of members is compared in the methods that have both. The methods disagree on it if two put it in opposite orders, each by more than any stated margin, and it's otherwise too close to tell if one is within that margin. Signs are counted likewise. A percentage is null where the mean size is within the margin. Agreement between methods doesn't show that they're right.", "quantities": [{"quantity": "the free-energy barrier at 25 °C, in kJ/mol, as the largest rise from the separate reactants, their complex or an intermediate", "methods_and_checks": ["Each cluster is a free molecule, whose name gives the bond that breaks after a dash, or as atoms 1 and 2 of its SMILES, and one step's rate isn't a film's etch rate. The functionals' values are def2-TZVPD single points by PySCF 2.15.1, in SMD water unless another continuum is named, on B3LYP-D4's structures, which a learned potential proposed, and with B3LYP-D4's vibrations. Any CCSD(T) is Psi4 1.11's DLPNO, with MP2's correction to the basis limit and ωB97M-V's solvation. The separate reactants are the cluster alone, and the etchant with its waters, each at 1 mol/L but for water, which is pure. Every method's barrier is along the path whose top is the lowest found by ωB97M-V, though it may start from a minimum beside that path, and every method's highest free energy is on that same path, which needn't be the lowest by the other methods. These calculations missed their check against measurements. ωB97M-V's barriers are 13 kJ/mol (17%) off on average for molecules in water, and order 49 of 53 clearly different pairs rightly, but its differences are about as far off as the measured ones are large. Against films' etch rates it's 27 kJ/mol (30%) off for Si, Ge and their compounds, and 44 (54%) too low for metals' oxides. It orders only 24 of 35 clear pairs of films rightly, and wrongly makes nitride faster than silica in dilute HF, and Ge slower than Si in H₂O₂.", "A metal starts with at most four neighbours here, fewer than it has in many solids, and so may react far more easily than its film. Its levels include its uptake of water, which is taken to be fast, so they aren't like for like with a nonmetal's. It can take up only the case's own few waters, which it shares with any second metal, so it may still have too few.", "Water's own path also runs in such a bath, so a barrier above water's doesn't mean that this etchant slows the step."], "members": [{"member": "AlCl₂(H₂O)–OAl(OH)₂(H₂O)", "note": "Hydrolysis. The cluster's form has OH(Al) and OH(Al)(Al) in place of the named form's O(Al)(Al) and OH₂(Al), since none was found that is clearly lower by ωB97M-V.", "ωB97M-V": 29.9, "PBE0-D3(BJ)": 16.0, "r²SCAN-D4": 23.1, "LC-ωPBE-D3(BJ)": 24.0, "ωB97M-V in C-PCM": 37.5}, {"member": "GaCl₂(H₂O)–OGa(OH)₂(H₂O)", "note": "Hydrolysis. The cluster's form has OH(Ga) and OH(Ga)(Ga) in place of the named form's O(Ga)(Ga) and OH₂(Ga), since none was found that is clearly lower by ωB97M-V.", "ωB97M-V": 27.8, "PBE0-D3(BJ)": 32.2, "r²SCAN-D4": 27.8, "LC-ωPBE-D3(BJ)": 32.1, "ωB97M-V in C-PCM": 23.8}, {"member": "InCl₂(H₂O)–OIn(OH)₂(H₂O)", "note": "Hydrolysis. The cluster's form has OH(In) and OH(In)(In) in place of the named form's O(In)(In) and OH₂(In), since none was found that is clearly lower by ωB97M-V.", "ωB97M-V": 28.8, "PBE0-D3(BJ)": 22.8, "r²SCAN-D4": 27.2, "LC-ωPBE-D3(BJ)": 24.9, "ωB97M-V in C-PCM": 33.0}, {"member": "ScCl₂(H₂O)–OSc(OH)₂(H₂O)", "note": "Hydrolysis. The cluster's form has OH(Sc) and OH(Sc)(Sc) in place of the named form's O(Sc)(Sc) and OH₂(Sc), since none was found that is clearly lower by ωB97M-V.", "ωB97M-V": 54.2, "PBE0-D3(BJ)": 43.4, "r²SCAN-D4": 43.7, "LC-ωPBE-D3(BJ)": 50.2, "ωB97M-V in C-PCM": 58.3}, {"member": "YCl₂(H₂O)–OY(OH)₂(H₂O)", "note": "Hydrolysis. The cluster's form has OH(Y) and OH(Y)(Y) in place of the named form's O(Y)(Y) and OH₂(Y), since none was found that is clearly lower by ωB97M-V.", "ωB97M-V": 48.1, "PBE0-D3(BJ)": 50.9, "r²SCAN-D4": 46.8, "LC-ωPBE-D3(BJ)": 50.6, "ωB97M-V in C-PCM": 51.2}], "agreement": {"margin": 4.0, "all methods": {"on_each_member's_sign": {"agree": 5, "disagree": 0}, "on_each_pair's_order": {"agree": 6, "disagree": 4}}, "PBE0-D3(BJ) against ωB97M-V": {"on_each_member's_sign": {"agree": 5, "disagree": 0}, "on_each_pair's_order": {"agree": 6, "disagree": 1, "too_close_to_tell": 3}, "mean_difference": -4.7, "mean_absolute_difference_as_percent_of_the_mean_size": 20.1, "mean_absolute_difference_in_changes_between_members_as_percent_of_their_mean_size": 69.6}, "r²SCAN-D4 against ωB97M-V": {"on_each_member's_sign": {"agree": 5, "disagree": 0}, "on_each_pair's_order": {"agree": 6, "disagree": 0, "too_close_to_tell": 4}, "mean_difference": -4.04, "mean_absolute_difference_as_percent_of_the_mean_size": 10.7, "mean_absolute_difference_in_changes_between_members_as_percent_of_their_mean_size": 36.8}, "LC-ωPBE-D3(BJ) against ωB97M-V": {"on_each_member's_sign": {"agree": 5, "disagree": 0}, "on_each_pair's_order": {"agree": 6, "disagree": 0, "too_close_to_tell": 4}, "mean_difference": -1.4, "mean_absolute_difference_as_percent_of_the_mean_size": 10.9, "mean_absolute_difference_in_changes_between_members_as_percent_of_their_mean_size": 37.3}, "ωB97M-V in C-PCM against ωB97M-V": {"on_each_member's_sign": {"agree": 5, "disagree": 0}, "on_each_pair's_order": {"agree": 7, "disagree": 0, "too_close_to_tell": 3}, "mean_difference": 3.0, "mean_absolute_difference_as_percent_of_the_mean_size": 12.2, "mean_absolute_difference_in_changes_between_members_as_percent_of_their_mean_size": 33.7}}}, {"quantity": "the path's highest free energy above the separate reactants at 25 °C, in kJ/mol", "methods_and_checks": ["Each cluster is a free molecule, whose name gives the bond that breaks after a dash, or as atoms 1 and 2 of its SMILES, and one step's rate isn't a film's etch rate. The functionals' values are def2-TZVPD single points by PySCF 2.15.1, in SMD water unless another continuum is named, on B3LYP-D4's structures, which a learned potential proposed, and with B3LYP-D4's vibrations. Any CCSD(T) is Psi4 1.11's DLPNO, with MP2's correction to the basis limit and ωB97M-V's solvation. The separate reactants are the cluster alone, and the etchant with its waters, each at 1 mol/L but for water, which is pure. Every method's barrier is along the path whose top is the lowest found by ωB97M-V, though it may start from a minimum beside that path, and every method's highest free energy is on that same path, which needn't be the lowest by the other methods. These calculations missed their check against measurements. ωB97M-V's barriers are 13 kJ/mol (17%) off on average for molecules in water, and order 49 of 53 clearly different pairs rightly, but its differences are about as far off as the measured ones are large. Against films' etch rates it's 27 kJ/mol (30%) off for Si, Ge and their compounds, and 44 (54%) too low for metals' oxides. It orders only 24 of 35 clear pairs of films rightly, and wrongly makes nitride faster than silica in dilute HF, and Ge slower than Si in H₂O₂.", "A metal starts with at most four neighbours here, fewer than it has in many solids, and so may react far more easily than its film. Its levels include its uptake of water, which is taken to be fast, so they aren't like for like with a nonmetal's. It can take up only the case's own few waters, which it shares with any second metal, so it may still have too few.", "Water's own path also runs in such a bath, so a barrier above water's doesn't mean that this etchant slows the step."], "members": [{"member": "AlCl₂(H₂O)–OAl(OH)₂(H₂O)", "ωB97M-V": -47.6, "PBE0-D3(BJ)": -45.2, "r²SCAN-D4": -49.4, "LC-ωPBE-D3(BJ)": -39.7, "ωB97M-V in C-PCM": -80.4}, {"member": "GaCl₂(H₂O)–OGa(OH)₂(H₂O)", "ωB97M-V": -37.4, "PBE0-D3(BJ)": -32.2, "r²SCAN-D4": -41.5, "LC-ωPBE-D3(BJ)": -26.3, "ωB97M-V in C-PCM": -64.4}, {"member": "InCl₂(H₂O)–OIn(OH)₂(H₂O)", "ωB97M-V": -51.0, "PBE0-D3(BJ)": -35.1, "r²SCAN-D4": -60.0, "LC-ωPBE-D3(BJ)": -37.1, "ωB97M-V in C-PCM": -94.8}, {"member": "ScCl₂(H₂O)–OSc(OH)₂(H₂O)", "ωB97M-V": -87.3, "PBE0-D3(BJ)": -62.7, "r²SCAN-D4": -82.5, "LC-ωPBE-D3(BJ)": -72.5, "ωB97M-V in C-PCM": -134.1}, {"member": "YCl₂(H₂O)–OY(OH)₂(H₂O)", "ωB97M-V": -69.4, "PBE0-D3(BJ)": -46.1, "r²SCAN-D4": -66.3, "LC-ωPBE-D3(BJ)": -55.7, "ωB97M-V in C-PCM": -143.6}], "agreement": {"margin": 4.0, "all methods": {"on_each_member's_sign": {"agree": 5, "disagree": 0}, "on_each_pair's_order": {"agree": 6, "disagree": 2, "too_close_to_tell": 2}}, "PBE0-D3(BJ) against ωB97M-V": {"on_each_member's_sign": {"agree": 5, "disagree": 0}, "on_each_pair's_order": {"agree": 7, "disagree": 0, "too_close_to_tell": 3}, "mean_difference": 14.3, "mean_absolute_difference_as_percent_of_the_mean_size": 24.4, "mean_absolute_difference_in_changes_between_members_as_percent_of_their_mean_size": 51.4}, "r²SCAN-D4 against ωB97M-V": {"on_each_member's_sign": {"agree": 5, "disagree": 0}, "on_each_pair's_order": {"agree": 9, "disagree": 0, "too_close_to_tell": 1}, "mean_difference": -1.4, "mean_absolute_difference_as_percent_of_the_mean_size": 7.8, "mean_absolute_difference_in_changes_between_members_as_percent_of_their_mean_size": 28.6}, "LC-ωPBE-D3(BJ) against ωB97M-V": {"on_each_member's_sign": {"agree": 5, "disagree": 0}, "on_each_pair's_order": {"agree": 9, "disagree": 0, "too_close_to_tell": 1}, "mean_difference": 12.3, "mean_absolute_difference_as_percent_of_the_mean_size": 21.0, "mean_absolute_difference_in_changes_between_members_as_percent_of_their_mean_size": 13.7}, "ωB97M-V in C-PCM against ωB97M-V": {"on_each_member's_sign": {"agree": 5, "disagree": 0}, "on_each_pair's_order": {"agree": 8, "disagree": 1, "too_close_to_tell": 1}, "mean_difference": -44.9, "mean_absolute_difference_as_percent_of_the_mean_size": 76.7, "mean_absolute_difference_in_changes_between_members_as_percent_of_their_mean_size": 89.1}}}]}